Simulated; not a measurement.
{"material": "Fm-3m Co₂MnSi(111) on Fm-3m CaF₂(111)", "family": "metals on semiconductors and insulators", "design": {"substrate": "CaF2", "film": "Co2MnSi", "fit": 1}, "method": "One abrupt interface between two stoichiometric slabs in vacuum, at 0 K, with the film strained to the substrate. Indices are on the axes of each space group's standard setting. Each crystal was relaxed beforehand in r²SCAN+rVV10 in VASP. The learned potential PET-MAD ranked its faces and endings, and with D3 chose the arrangement, and but for magnetic metals and some other magnets set the film's thinning and inner displacements and each slab's far face, which DFT holds as they are. r²SCAN+rVV10 in our DFT code (PAW, 480 eV, dipole correction) relaxed up to 6 Å on each side of the interface, and the same atoms of each slab alone, for up to three pairs of endings. The values are those of the pair with the highest work of separation less the cost of its two cuts, which is the potential's less what the bare slabs gain in DFT. Band edges are those of the unstrained bulk crystals in HSE06, plus any spin–orbit shift from r²SCAN in VASP, lined up by the atoms' potentials in each slab's middle, and followed to the interface along any field there.", "check_against_measurements": {"summary": "The barriers were compared with published measurements on 249 pairs, whatever face was measured and with a pair's two barriers related by its measured gap, and were 0.45 eV off for electrons and 0.53 for holes (root mean square), with the largest misses on wide gaps. Their differences between two substrates under one metal beat predicting none, though for electrons only narrowly without the gaps of over 5 eV, but those between two metals on one substrate didn't: they were 0.44 eV off against 0.38, though 70% of those measured at 0.2 eV or more had the right sign. The works were compared with those of 62 pairs, mostly from liquid drops on ceramics or glass and then raised by 28% (the median by which the solid metals' calculated surface energies exceed their liquids' measured surface tensions), and were 0.76 J/m² too high on average, most of all on nitrides, SiC and diamond, and their differences were worse than predicting none (1.04 against 0.54 J/m²). The dipole is unchecked. Where two metals' barriers were calculated to differ by 0.65 eV or more, the measured difference was typically a third of that, so a ranking of metals is the calculation's, and may not hold in real contacts. The 25 electron barriers that were calculated at 0.6 eV or less, with 1.5 eV or more for holes, were 0.5 eV too low on average. About a fifth of the library was added after this comparison: most of its magnets, ordered alloys and semimetals, every crystal of over 24 atoms, and those with Pr, Nd or a noble gas. Eleven electron barriers with those metals, seven of them Cr's, were then 0.77 eV off, or 0.43 without Cr on BN, which was 2.2 eV too low. Three more were stopped unfinished.", "properties": {"electron barrier": {"bar": "missed, with an error in a change of substrate of 0.63 eV, against a bar of 0.40 and 1.31 for predicting no change", "least_change_taken_as_resolved": "0.65 eV"}, "hole barrier": {"bar": "missed, with an error in a change of substrate of 0.80 eV, against a bar of 0.40 and 1.71 for predicting no change", "least_change_taken_as_resolved": "0.8 eV"}}, "failed": {"a barrier's change between two metals on one substrate": "an error of 0.44 eV, against a bar of 0.40 and 0.38 for predicting no change", "work of separation": "an error in a change of 1.04 J/m², against a bar of 0.45 and 0.54 for predicting no change"}}, "known_limit": "Against measurements of liquid metals on crystals with a gap, this method's works of separation did worse than predicting no change. They are those of ideal, clean faces, and can be many times the measured ones, above all on diamond, SiC and nitrides. Our DFT code often warns that a k-mesh, which is shifted off Γ, lacks the crystal's symmetry. For 107 bulk crystals with that warning, the HSE06 gaps were within 0.1 eV of VASP's. Its effect on the slabs is untested.", "warnings": ["Nothing tests how far the two crystals would react in time, or whether this interface could be grown. Other faces, endings or oxygen contents can give very different values."], "substrate": {"formula": "CaF2", "space_group": "Fm-3m", "lattice_lengths_A": [5.427, 5.427, 5.427], "face": "(111)", "cells_in_the_ending": 1, "outer_planes_before_relaxing": "F, Ca at 0.8 Å, F at 1.6 Å", "on_the_relaxed_bare_face": "each element's outermost atom lies at a depth of 0.0 Å for F and 0.8 Å for Ca", "hse06_gap_eV": 9.49, "r2scan_rvv10_gap_without_spin_orbit_coupling_eV": 7.94, "spin_orbit_coupling_included": false, "bare_ionisation_energy_eV": 9.65, "bare_electron_affinity_eV": 0.16}, "film": {"formula": "Co2MnSi", "space_group": "Fm-3m", "lattice_lengths_A": [5.573, 5.573, 5.573], "face": "(111)", "cells_in_the_ending": 1, "outer_planes_before_relaxing": "Mn, Co at 0.8 Å, Si at 1.6 Å, Co at 2.4 Å", "on_the_relaxed_bare_face": "each element's outermost atom lies at a depth of 0.0 Å for Mn, 1.0 Å for Co and 1.8 Å for Si", "note": "The lattice lengths are the unstrained crystal's, and the bare levels the strained film's.", "bare_work_function_eV": 3.98}, "fit": "1 cell of Co₂MnSi(111) on 1 of CaF₂(111), with [1-10] along [10-1], in 12.8 Å² and 34 atoms; the film is strained by −2.6% and −2.6% in the plane and +2.9% along its normal", "values": {"electron_barrier_eV": 2.66, "hole_barrier_eV": 6.83, "work_of_separation_J_per_m2": 1.1, "shortest_distance_across_A": 2.06, "interface_dipole_eV": 1.15}, "standard_errors": {}, "definitions": {"electron_barrier_eV": "The substrate's conduction edge less the Fermi level.", "hole_barrier_eV": "The Fermi level less the substrate's valence edge.", "work_of_separation_J_per_m2": "The energy to part the interface into two relaxed slabs, with the film still strained.", "shortest_distance_across_A": "The shortest distance between an atom of the substrate and one of the film.", "interface_dipole_eV": "How far joining raises the film's levels against the substrate's, from where a common vacuum level puts them."}, "search": ["the learned potential PET-MAD, with D3's dispersion, relaxed 48 placings of 3 pairs of endings, and has a work of separation of 1.74 J/m² for this one", "CaF₂ ends, before relaxing and in one cell of its face, in F, Ca at 0.8 Å, F at 1.6 Å", "Co₂MnSi ends, before relaxing and in one cell of its face, in Mn, Co at 0.8 Å, Si at 1.6 Å, Co at 2.4 Å", "the potential has no spin, and was given Ni in place of Co", "in the search, ferromagnetic Co₂MnSi kept its bulk's structure throughout"], "other_endings": ["in the same DFT with Co₂MnSi ending in Co, Mn at 0.8 Å, Co at 1.6 Å, Si at 2.4 Å, which ranks 0.30 J/m² behind: electron barrier 2.49 eV, hole barrier 7.00 eV, dipole +1.07 eV and work of separation 0.97 J/m², with a bare work function of 3.72 eV for Co₂MnSi and Co–F nearest across (its joined cell's furthest atom, of Mn, moved 0.11 Å)", "in the same DFT with Co₂MnSi ending in Si, Co at 0.8 Å, Mn at 1.6 Å, Co at 2.4 Å, which ranks 0.31 J/m² behind: electron barrier 2.84 eV, hole barrier 6.65 eV, dipole +2.07 eV and work of separation 0.64 J/m², with a bare work function of 5.07 eV for Co₂MnSi and Si–F nearest across (its joined cell's furthest atom, of Si, moved 0.30 Å)"], "bonding": "shortest distance across 2.06 Å (Mn–F, the film's atom first); contacts within 1.17 times their covalent radii and 0.7 Å of both atoms' shortest: Mn–F 7.8 per nm² at 2.06 Å", "structure": {"cell_A": [[3.837, 0.0, 0.0], [-1.919, 3.323, 0.0], [0.0, 0.0, 44.8]], "symbols": "F Ca F F Ca F F Ca F F Ca F F Ca F F Ca F Co Si Co Mn Co Si Co Mn Co Si Co Mn Co Si Co Mn", "substrate_atoms": 18, "positions_from_the_learned_potential_A": [[0.0, 0.0, 6.64], [1.92, 1.11, 7.45], [0.0, 2.22, 8.24], [1.92, 1.11, 9.78], [-0.0, 2.21, 10.56], [1.92, 3.32, 11.35], [0.0, 2.22, 12.92], [0.0, 0.0, 13.71], [1.92, 1.11, 14.49], [0.0, 0.0, 16.06], [1.92, 1.11, 16.84], [0.0, 2.22, 17.62], [1.92, 1.11, 19.24], [0.0, 2.22, 19.94], [0.0, 0.0, 20.81], [0.0, 2.22, 22.38], [0.0, 0.01, 23.09], [1.92, 1.11, 23.82], [1.93, 1.13, 38.16], [0.01, 2.24, 37.33], [0.01, 0.02, 36.51], [1.93, 1.13, 35.68], [0.01, 2.24, 34.85], [0.01, 0.02, 34.02], [1.93, 1.13, 33.2], [0.01, 2.24, 32.37], [0.01, 0.02, 31.54], [1.93, 1.13, 30.71], [0.01, 2.24, 29.89], [0.01, 0.02, 29.06], [1.93, 1.13, 28.23], [0.01, 2.24, 27.4], [0.01, 0.02, 26.57], [1.93, 1.13, 25.75]], "relaxed_positions_A": [[0.0, 0.0, 6.64], [1.92, 1.11, 7.45], [0.0, 2.22, 8.24], [1.92, 1.11, 9.78], [-0.0, 2.21, 10.56], [1.92, 3.32, 11.35], [0.0, 2.22, 12.92], [0.0, 0.0, 13.71], [1.92, 1.11, 14.49], [0.0, 0.0, 16.06], [1.92, 1.11, 16.84], [0.0, 2.22, 17.62], [1.92, 1.11, 19.18], [0.0, 2.22, 19.96], [0.0, 0.0, 20.74], [0.0, 2.22, 22.29], [0.0, 0.0, 23.08], [1.92, 1.11, 23.75], [1.92, 1.12, 38.25], [0.0, 2.22, 37.42], [0.0, 0.01, 36.6], [1.92, 1.12, 35.77], [0.0, 2.22, 34.94], [0.0, 0.01, 34.11], [1.92, 1.12, 33.29], [0.0, 2.22, 32.46], [0.0, 0.01, 31.63], [1.92, 1.12, 30.82], [0.0, 2.22, 30.03], [0.0, 0.01, 29.2], [1.92, 1.12, 28.33], [0.0, 2.22, 27.6], [0.0, 0.01, 26.76], [1.92, 1.11, 25.81]], "largest_force_eV_per_A": 0.037}, "run_times": ["structure search with the learned potential PET-MAD and D3 (34 atoms): 88 s on 16 vCPUs (AMD EPYC).", "r²SCAN+rVV10 potentials and edges of a bulk crystal in our DFT code (3 atoms): 9 s on 16 vCPUs (Intel Xeon).", "HSE06 band edges of a bulk crystal in our DFT code (3 atoms): 5 s on 16 vCPUs (Intel Xeon).", "r²SCAN+rVV10 relaxation of a slab in our DFT code, 7 runs (16 to 34 atoms): 21 to 892 s each on 16 vCPUs (AMD EPYC, Intel Xeon).", "r²SCAN+rVV10 single point of a slab in our DFT code, 7 runs (16 to 34 atoms): 15 to 423 s each on 16 vCPUs (AMD EPYC, Intel Xeon)."]}